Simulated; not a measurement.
{"property": "nucleation of a metal on a surface: a small cluster", "metal": "Rh", "atoms": 2, "substrate": "bare Si₀.₅Ge₀.₅(100), with buckled dimers (p(2×2))", "series": ["Rh clusters on bare Si₀.₅Ge₀.₅(100), with buckled dimers (p(2×2)), by the number of atoms", "Clusters of 2 atoms on bare Si₀.₅Ge₀.₅(100), with buckled dimers (p(2×2)), by the metal", "Clusters of 2 Rh atoms, by the substrate"], "slab": "The slab was cut from the bulk crystal, with 7 atomic layers and an H-capped back. The lowest 2 layers and their H are held. Its cell has 72 atoms. The alloy is one random arrangement, with each layer half Ge and every dimer Si–Ge, whereas Ge gathers at a real face.", "method": "Plane-wave PAW DFT, with a dipole correction, a 2×2 k-mesh shifted off Γ and 0.03 eV of Gaussian smearing, from which the energies are extrapolated to none. r²SCAN+rVV10 (cutoff 510 eV) chose the structures. PBEsol (510 eV) and rev-vdW-DF2 (510 eV) relaxed those again wherever they give a value, with no wider search. All are on r²SCAN+rVV10's lattice. HSE06+D3(BJ) (510 eV) gives single points on r²SCAN+rVV10's structures. In the DFT code each final energy had a search for lower electronic states with collinear spins, which doesn't try every magnetic order. There is no spin–orbit, zero-point or thermal term, and no vibrations were calculated. The free atom is in each method's lowest state, which needn't be the real atom's.", "search": "The learned potentials PET-MAD-S v1.6.0 and PET-OMat-S v1.0.0 (with D3) and a third one relaxed 486 random, grown and altered starts, some of them as deep as the lone adatom, and any that split or came within 4.3 Å of its periodic image was dropped. r²SCAN+rVV10 at 450 eV on a 1×1 k-mesh shifted off Γ began to relax 19 of their low structures, and went on with 8, of which 4 had the full settings. A potential also chose some of the relaxations' steps, but every structure here ends on DFT's own forces (at most 0.06 eV/Å, or 0.08 in the other relaxed methods). The lone adatom was relaxed from a structure that another search had found.", "definitions": "On the learned potentials most of this metal's clusters break bonds of this surface, so flat and heaped ones aren't compared. The energies are of the lowest structure that was met by relaxing clusters onto the surface, and include any reaction, so the binding against free atoms is only a lower bound. A positive binding is a gain.", "known_errors": "This method missed our own marks against measurements. In r²SCAN+rVV10, dimers' binding on metals had a median error of 47% (0.09 eV; always guessing the measured median gives 34%), too strong in 6 of 14, with the right sign in 10 of 11 changes over 0.1 eV. Lone atoms' binding, nearly all on metals, had a median error of 26% (0.53 eV; always guessing the measured median gives 15%), too strong in 21 of 26, with the right sign in 48 of 62 changes over 0.1 eV. Whether the flat cluster of six is the lower gave the observed wetting in 50 of 59 pairs, and wrongly said 'wets' in 9 and 'does not wet' in 0, while guessing that metals alone are wetted gets 50. No nitride, silica or passivated face was among these. A search of twice the effort from another seed, on 5 random pairs of this sort, ended over 0.1 eV lower for 3 of 10 structures and as much higher for 1 (by at most 0.6 eV, or 4% of that one's binding against free atoms).", "doubts": ["Some of these results are doubtful; see the notes after them."], "energies_eV": {"binding per atom, against lone adatoms": {"r²SCAN+rVV10": 0.41, "rev-vdW-DF2": 0.24, "HSE06+D3(BJ)": 0.4}, "energy per atom over the bulk metal": {"r²SCAN+rVV10": -0.1, "rev-vdW-DF2": -0.08}, "binding per atom, against free atoms": {"r²SCAN+rVV10": 5.89, "rev-vdW-DF2": 6.19, "HSE06+D3(BJ)": 5.22}}, "agreement_on_the_sign": {"binding per atom, against lone adatoms": "all 3 methods agree"}, "structures_in_r²SCAN+rVV10": {"surface_cell_ang": [[11.07, 0.0], [0.0, 11.07]], "lowest": {"shape": "a line", "distances_between_neighbours_ang": [2.87], "each_atom's_nearest_in_the_slab_ang": ["Si 2.24, Si 2.31, Si 2.33, Ge 2.42", "Si 2.36, Si 2.42, Si 2.42, Ge 2.50, Si 2.56"], "heights_over_the_clean_slab's_highest_atom_but_H_ang": [-0.19, -0.84], "slab_bonds_parted": {"Ge–Si": 2}, "largest_move_of_a_slab_atom_but_H_ang": 2.45, "bader_charge_e": -1.73, "atoms'_Hirshfeld_moments_muB": [0.0, 0.0], "moment_of_the_cell_muB": 0.0, "highest_filled_and_lowest_empty_level_on_the_mesh_from_the_vacuum_eV": [-5.01, -4.57], "binding_within_the_cluster_lifted_off_and_frozen_eV": 1.61, "binding_of_that_frozen_cluster_to_the_slab_eV": 10.17, "distance_to_its_periodic_image_ang": 8.7, "atoms_from_its_middle_ang": ["Rh 1.24 -0.64 0.33", "Rh -1.24 0.64 -0.33"], "nearest_slab_atoms_ang": ["Si 2.81 -2.19 -0.06", "Si -0.23 -1.53 -1.22", "Si 2.19 0.97 -1.06", "Si -1.84 -0.15 -2.47", "Si -2.38 2.75 0.04", "Ge -0.90 -1.23 1.29", "Si -3.50 0.97 -1.15", "Ge -0.55 3.79 -1.10"]}}, "states_in_HSE06+D3(BJ)": {"lowest": {"moment_of_the_cell_muB": 0.0, "highest_filled_and_lowest_empty_level_on_the_mesh_from_the_vacuum_eV": [-5.06, -4.38]}, "clean slab": {"band_edges_from_the_vacuum_on_a_2x2_mesh_through_Gamma_eV": [-5.41, -4.6]}}, "lone_adatom": {"binding_against_the_free_atom_eV": {"r²SCAN+rVV10": 5.48, "PBEsol": 6.5, "rev-vdW-DF2": 5.96, "HSE06+D3(BJ)": 4.82}, "in_r²SCAN+rVV10": {"each_atom's_nearest_in_the_slab_ang": ["Si 2.28, Si 2.30, Si 2.40, Ge 2.41"], "heights_over_the_clean_slab's_highest_atom_but_H_ang": [-0.33], "slab_bonds_parted": {"Ge–Si": 3}, "largest_move_of_a_slab_atom_but_H_ang": 2.76, "bader_charge_e": -1.02, "atoms'_Hirshfeld_moments_muB": [0.0], "moment_of_the_cell_muB": 0.0, "work_function_eV": 4.68}}, "free_atom's_unpaired_electrons": {"r²SCAN+rVV10": 3.0, "PBEsol": 3.0, "rev-vdW-DF2": 3.0, "HSE06+D3(BJ)": 3.0}, "bulk_metal_cohesive_energy_eV": {"r²SCAN+rVV10": 5.79, "PBEsol": 6.67, "rev-vdW-DF2": 6.11}, "clean_slab_in_r²SCAN+rVV10": {"band_edges_from_the_vacuum_on_a_2x2_mesh_through_Gamma_eV": [-5.27, -4.82]}, "notes_on_the_results": {"doubts": ["Under the lone adatom, a slab atom over 4.5 Å away moved by 0.6 Å, so its energy may include a change of the surface itself.", "Under the lowest cluster, a slab atom over 4.5 Å away moved by 0.9 Å, so its energy may include a change of the surface itself.", "An atom of the lowest cluster lies 0.8 Å below the slab's highest atom but H, and so in the surface or a hollow of it.", "No energy in PBEsol is given that would use r²SCAN+rVV10's lowest cluster of 2. ", "On the learned potentials, bonds of the slab parted under 94% of the clusters of four that were let down on it. Such structures are many, so a lower one may well have been missed, for the lone adatom too.", "The program questioned the state or energy of the lone adatom in HSE06+D3(BJ) (dispersion_reference_change), the lowest cluster in HSE06+D3(BJ) (dispersion_reference_change) and the clean slab in HSE06+D3(BJ) (dispersion_reference_change)."]}, "run_times": ["relaxations with a learned potential, and not DFT, 3 runs (73 to 74 atoms): 6 to 13 s each on one shared H100.", "search for a cluster's structures on the learned potential PET-MAD-S v1.6.0, 2 runs (73 to 74 atoms): 349 to 781 s each on 8 vCPUs (AMD EPYC).", "search for a cluster's structures on the learned potential PET-OMat-S v1.0.0, 2 runs (73 to 74 atoms): 160 to 265 s each on 8 vCPUs (Intel Xeon).", "r²SCAN+rVV10 points of a first look at a cluster, in the DFT code, 10 runs (73 to 74 atoms): 124 to 361 s each on 8 vCPUs (AMD EPYC, AMD EPYC 9755, Intel Xeon).", "r²SCAN+rVV10 points of a first look at a cluster (first steps chosen on PET-MAD-S v1.6.0, corrected to them), in the DFT code, 7 runs (73 to 74 atoms): 139 to 677 s each on 8 vCPUs (AMD EPYC, AMD EPYC 9755, Intel Xeon).", "r²SCAN+rVV10 points of a first look at a cluster (first steps chosen on PET-OMat-S v1.0.0, corrected to them), in the DFT code, 5 runs (73 to 74 atoms): 120 to 510 s each on 8 vCPUs (AMD EPYC, AMD EPYC 9755).", "r²SCAN+rVV10 points that relax a cluster, in the DFT code, 2 runs (74 atoms): 37 to 57 s each on 8 vCPUs (AMD EPYC 9755, Intel Xeon).", "r²SCAN+rVV10 points that relax a cluster (first steps chosen on PET-OMat-S v1.0.0, corrected to them), in the DFT code, 3 runs (73 to 74 atoms): 82 to 470 s each on 8 vCPUs (AMD EPYC, Intel Xeon).", "r²SCAN+rVV10 points that relax a cluster, with the search for lower states, in the DFT code, 2 runs (74 atoms): 261 to 355 s each on 16 vCPUs (AMD EPYC, Intel Xeon).", "search for a cluster's structures at the lone adatom's depth, on the learned potential PET-MAD-S v1.6.0, 3 runs (74 atoms): 79 to 97 s each on 16 vCPUs (AMD EPYC, Intel Xeon).", "search for a cluster's structures at the lone adatom's depth, on the learned potential PET-OMat-S v1.0.0, 3 runs (74 atoms): 78 to 102 s each on 16 vCPUs (AMD EPYC, Intel Xeon).", "r²SCAN+rVV10 points that relax a cluster (first steps chosen on PET-MAD-S v1.6.0, corrected to them), in the DFT code, 2 runs (73 to 74 atoms): 79 to 462 s each on 8 vCPUs (AMD EPYC, Intel Xeon).", "r²SCAN+rVV10 points that relax a cluster, with the search for lower states (first steps chosen on PET-OMat-S v1.0.0, corrected to them), in the DFT code, 2 runs (73 to 74 atoms): 369 to 483 s each on 16 vCPUs (AMD EPYC).", "r²SCAN+rVV10 points of a first look at a cluster (first steps chosen on PET-OMat-S v1.0.0, corrected to them), in the DFT code, 3 runs (74 atoms): 21 to 37 s each on one H100.", "r²SCAN+rVV10 points that relax a cluster (first steps chosen on PET-OMat-S v1.0.0, corrected to them), in the DFT code, 2 runs (74 atoms): 18 to 24 s each on one H100.", "r²SCAN+rVV10 points of a first look at a cluster (first steps chosen on PET-MAD-S v1.6.0, corrected to them), in the DFT code, 2 runs (74 atoms): 20 to 35 s each on one H100.", "r²SCAN+rVV10 points that relax a cluster (first steps chosen on PET-MAD-S v1.6.0, corrected to them), in the DFT code (74 atoms): 31 s on one H100.", "r²SCAN+rVV10 points that relax a cluster, with the search for lower states (first steps chosen on PET-OMat-S v1.0.0, corrected to them), in the DFT code (74 atoms): 27 s on one H100.", "PBEsol points that relax a cluster, with the search for lower states (first steps chosen on PET-OMat-S v1.0.0, corrected to them), in the DFT code (74 atoms): 33 s on one H100.", "rev-vdW-DF2 points that relax a cluster, with the search for lower states (first steps chosen on PET-OMat-S v1.0.0, corrected to them), in the DFT code (74 atoms): 36 s on one H100.", "HSE06+D3(BJ) single point of a cluster on its slab, with the search for lower states, in the DFT code, 3 runs (73 to 74 atoms): 40 to 98 s each on one H100.", "r²SCAN+rVV10 single points of a cluster lifted off its slab, with the search for lower states, in the DFT code (2 atoms): 42 s on one H100.", "r²SCAN+rVV10 points that relax a cluster, with the search for lower states, in the DFT code, 2 runs (73 to 74 atoms): 19 to 48 s each on one H100.", "r²SCAN+rVV10 relaxation of a clean slab (72 atoms): 139 s on 16 vCPUs (AMD EPYC).", "test of whether clusters break a slab's bonds, on the learned potential PET-MAD-S v1.6.0 (76 atoms): 149 s on 4 vCPUs (AMD EPYC).", "test of whether clusters break a slab's bonds, on the learned potential PET-OMat-S v1.0.0 (76 atoms): 125 s on 4 vCPUs (AMD EPYC).", "drawing of a cluster's random starts, 5 runs (73 to 75 atoms): 2 to 4 s each on 4 vCPUs (AMD EPYC, Intel Xeon).", "PBEsol relaxation of a clean slab, 2 runs (72 atoms): 73 to 174 s each on 16 vCPUs (AMD EPYC, Intel Xeon 6975P-C).", "PBEsol points that relax a cluster, with the search for lower states (first steps chosen on PET-OMat-S v1.0.0, corrected to them), in the DFT code (73 atoms): 210 s on 16 vCPUs (Intel Xeon).", "rev-vdW-DF2 relaxation of a clean slab, 2 runs (72 atoms): 48 to 114 s each on 16 vCPUs (AMD EPYC).", "rev-vdW-DF2 points that relax a cluster, with the search for lower states (first steps chosen on PET-OMat-S v1.0.0, corrected to them), in the DFT code (73 atoms): 144 s on 16 vCPUs (AMD EPYC).", "PBEsol points that relax a cluster, with the search for lower states, in the DFT code (73 atoms): 17 s on one H100.", "rev-vdW-DF2 points that relax a cluster, with the search for lower states, in the DFT code (73 atoms): 22 s on one H100.", "r²SCAN+rVV10 single point of a clean slab, with the search for lower states, in the DFT code (72 atoms): 345 s on 16 vCPUs (Intel Xeon).", "r²SCAN+rVV10 states of a free atom in the DFT code (1 atoms): 51 s on 8 vCPUs (AMD EPYC).", "r²SCAN+rVV10 relaxation of a bulk metal in the DFT code (1 atoms): 11 s on 8 vCPUs (AMD EPYC).", "r²SCAN+rVV10 single point of a clean slab, for its band edges, in the DFT code (72 atoms): 17 s on 32 vCPUs (Intel Xeon).", "PBEsol single point of a clean slab, with the search for lower states, in the DFT code (72 atoms): 127 s on 16 vCPUs (Intel Xeon).", "PBEsol states of a free atom in the DFT code (1 atoms): 18 s on 8 vCPUs (AMD EPYC).", "PBEsol relaxation of a bulk metal in the DFT code (1 atoms): 8 s on 8 vCPUs (AMD EPYC).", "rev-vdW-DF2 single point of a clean slab, with the search for lower states, in the DFT code (72 atoms): 107 s on 16 vCPUs (AMD EPYC).", "rev-vdW-DF2 states of a free atom in the DFT code (1 atoms): 38 s on 8 vCPUs (AMD EPYC).", "rev-vdW-DF2 relaxation of a bulk metal in the DFT code (1 atoms): 8 s on 8 vCPUs (AMD EPYC).", "HSE06+D3(BJ) single point of a clean slab, with the search for lower states, in the DFT code (72 atoms): 817 s on 32 vCPUs (Intel Xeon).", "HSE06+D3(BJ) states of a free atom in the DFT code (1 atoms): 57 s on 8 vCPUs (AMD EPYC).", "HSE06+D3(BJ) single point of a clean slab, for its band edges, in the DFT code (72 atoms): 75 s on 32 vCPUs (Intel Xeon)."]}